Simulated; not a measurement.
{"formula": "Sc3IrGa5", "space_group": "P-62m", "property": "Bader charges", "method": {"name": "r²SCAN, with Bader's analysis of the density", "program": "our DFT code", "known_error": "In our tests on over 100 crystals, our DFT code's and VASP's mean charges of an element differed by 0.01 e in the median, and by about 0.3 e at most, in perchlorates, where our DFT code's match a calculation with all the electrons."}, "notes": ["Sites are numbered by element in the order of the structure's list, and are given only where an element's atoms differ by 0.05 e or more.", "A Bader charge is not an oxidation state: in a salt it's usually smaller, and in an alloy it also counts how the atoms share the space.", "Our own script averages the atoms' charges, and gives any maximum of the density on a bond between two like atoms of a non-metal or metalloid to those atoms.", "Electrons between the atoms, as in an electride, count as an atom's unless the density has a maximum there.", "The values leave out spin–orbit coupling."], "values": {"mean_charges_e": {"Sc": 1.54, "Ir": -1.79, "Ga": -0.57}, "charges_of_unlike_sites_e": {"Ga1": -1.31, "Ga2": -0.07}, "mean_basin_volumes_Å3": {"Sc": 11.6, "Ir": 24.6, "Ga": 19.4}}, "structure": {"cell": {"a": 6.633, "c": 4.1}, "sites": [["Sc", "3f", 0.416, 0, 0], ["Ir", "1a", 0, 0, 0], ["Ga", "2d", "1/3", "2/3", 0.5], ["Ga", "3g", 0.7574, 0, 0.5]], "relaxed_in": "r²SCAN", "starting_structure": "a guess, made by putting other elements into another crystal's structure, and relaxing or resizing it with learned potentials"}, "ground_state": {"method": "r²SCAN", "program": "our DFT code", "energy_above_hull_meV_per_atom": 0, "magnetic_order": "none"}, "run_times": {"this_property": ["Our DFT code, r²SCAN single point with Bader charges (9 atoms, 768 k-points): 30 s on 4 vCPUs (AMD EPYC)."]}}